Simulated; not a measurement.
{"property": "segregation of a dopant, solute or vacancy to a planar fault", "host": "Si", "host_structure": "diamond-cubic", "fault": "extrinsic stacking fault on (1 1 1)", "guest": "Te on a site of Si, neutral", "series": ["Guests on sites of Si at the extrinsic stacking fault on (1 1 1) in diamond-cubic Si"], "definition": "A segregation energy is that of the cell with the guest at a site, less that with it at the reference, 14.5 Å from the fault's middle. A negative one means that the fault binds the guest. The record is for this charge alone, which needn't be the stable one.", "method": "r²SCAN in VASP 6.6.1, with plane waves and PAW, in a fixed periodic cell of 240 sites, in which the faults lie 31 Å apart and the guest 13.3 Å from its images. The learned potential PET-MAD, which knows no charge, relaxed 24 starts, with the guest or its neighbours pushed off each site. r²SCAN relaxed every atom, from each ideal site, and from six pushes of the guest or a neighbour, shaken and without symmetry. It took the PAW files Si and Te_GW, and our own optimiser moved the atoms. Any Bader charges are critic2's, on VASP's grid, and any moments are within the PAW spheres. The plane waves had a cutoff of 350 eV, with Gaussian smearing of 0.01 eV, and energies are taken to zero width. The k-mesh was 2×2×1, shifted off Γ. Each final structure was run with and without spin, unless it had closed shells and a gap of over 0.4 eV, and the lower state kept. HSE06 and PBEsol repeated the main sites as single points on r²SCAN's structures, at 350 and 350 eV. The structures were scaled by 0.999 for PBEsol, which brings the pure host to that functional's own volume. HSE06 began from r²SCAN's spin, at the one k-point (¼, ¼, ¼) and with a coarser grid for the orbitals, and its energies add r²SCAN's change from those to its own mesh and grid. There is no spin–orbit coupling, and no vibration or temperature. Neighbours are listed out to 2.87 Å, or to 1.22 times the nearest one's distance if that is more. The clean fault's and the perfect crystal's values are from smaller cells, with their own meshes and cutoffs.", "known_errors": "No segregation energy has been checked against a measurement. Wider or longer cells moved ten guests' energies by 0.003 eV (3%) on average, and at most by 0.019. A search with about three times the starts, and harder shakes, changed one of 32 cases drawn at random by over 0.01 eV: an interstitial H, by 0.08. None of those guests had a lone pair. Any checks and tests that are quoted were made in another program, our DFT code, on like cells. On 33 cases in semiconductors, the two programs' segregation energies differed on average by 0.005 eV (2%) in r²SCAN and 0.004 (2%) in HSE06, and at most by 0.04 of 1.5 eV.", "segregation_energy_on_the_site_nearest_the_fault's_middle_eV": {"r2SCAN": -0.046, "HSE06": -0.069, "PBEsol": -0.026}, "agreement": "The methods agree on the sign. They span 0.043, or 91% of their mean size.", "lowest_site_near_the_fault": {"height_ang": -5.13, "segregation_energy_eV": {"r2SCAN": -0.092, "HSE06": -0.109, "PBEsol": -0.07}}, "sites": [{"height_ang": -1.18, "segregation_energy_eV": {"r2SCAN": -0.046, "HSE06": -0.069, "PBEsol": -0.026}, "r2SCAN": {"without_the_guest": {"stacking": "cubic", "neighbours_ang": "4 Si at 2.355"}, "neighbours_ang": "1 Si at 2.627, 1 Si at 2.672, 2 Si at 2.678", "move_off_the_site_ang": 0.04, "bader_charge_e": -0.5, "gap_on_a_mesh_that_misses_the_band_edges_eV": 0.2}}, {"height_ang": -1.96, "segregation_energy_eV": {"r2SCAN": 0.054, "HSE06": 0.051, "PBEsol": 0.05}, "r2SCAN": {"without_the_guest": {"stacking": "hexagonal", "neighbours_ang": "3 Si at 2.356, 1 Si at 2.374"}, "neighbours_ang": "1 Si at 2.648, 3 Si at 2.656", "move_off_the_site_ang": 0.03, "bader_charge_e": -0.5, "gap_on_a_mesh_that_misses_the_band_edges_eV": 0.13}}, {"height_ang": -4.34, "segregation_energy_eV": {"r2SCAN": 0.029}, "r2SCAN": {"without_the_guest": {"stacking": "hexagonal", "neighbours_ang": "3 Si at 2.357, 1 Si at 2.374"}, "neighbours_ang": "1 Si at 2.643, 3 Si at 2.659", "move_off_the_site_ang": 0.03, "bader_charge_e": -0.5, "gap_on_a_mesh_that_misses_the_band_edges_eV": 0.16}}, {"height_ang": -5.13, "segregation_energy_eV": {"r2SCAN": -0.092, "HSE06": -0.109, "PBEsol": -0.07}, "r2SCAN": {"without_the_guest": {"stacking": "cubic", "neighbours_ang": "4 Si at 2.356"}, "neighbours_ang": "1 Si at 2.645, 1 Si at 2.670, 2 Si at 2.676", "move_off_the_site_ang": 0.02, "bader_charge_e": -0.5, "gap_on_a_mesh_that_misses_the_band_edges_eV": 0.22}}, {"height_ang": -13.76, "segregation_energy_eV": {"r2SCAN": 0.006}, "r2SCAN": {"without_the_guest": {"stacking": "cubic", "neighbours_ang": "4 Si at 2.355"}, "neighbours_ang": "1 Si at 2.652, 3 Si at 2.663", "move_off_the_site_ang": 0.0, "bader_charge_e": -0.5, "gap_on_a_mesh_that_misses_the_band_edges_eV": 0.16}}, {"height_ang": 14.54, "role": "the reference", "stands_at_eV": 0.0, "r2SCAN": {"without_the_guest": {"stacking": "cubic", "neighbours_ang": "4 Si at 2.355"}, "neighbours_ang": "1 Si at 2.654, 3 Si at 2.663", "move_off_the_site_ang": 0.0, "bader_charge_e": -0.5, "gap_on_a_mesh_that_misses_the_band_edges_eV": 0.17}}], "change_in_the_fault's_energy_for_each_percent_of_those_sites_mJ_per_m2": {"about": "It's an estimate for dilute guests spread at random, with no segregation. One part sums the energies on the 8 atomic planes of Si nearest the fault, and is uncertain by about 0.6, from the reference alone. The other is from the fault's own stress, as each per cent changes the lattice by +0.174%, taken as alike along all axes.", "r2SCAN": 0.9, "its_parts": {"from_the_sites": -1.4, "from_the_lattice": 2.3}}, "relaxation_volume_at_the_reference_from_the_cell's_pressure_r2SCAN_ang3": 10.5, "clean_fault_r2SCAN": {"energy_mJ_per_m2": 42.3, "expansion_along_the_normal_ang": 0.036, "volume_for_each_site_ang3": 20.15}, "perfect_crystal_r2SCAN": {"space_group": "Fd-3m (227)", "unstrained_cell_to_which_the_indices_refer": {"a_ang": 5.44, "b_ang": 5.44, "c_ang": 5.44, "alpha": 90.0, "beta": 90.0, "gamma": 90.0}, "bulk_modulus_at_fixed_shape_and_sites_GPa": 98, "unstrained_gap_on_its_own_denser_mesh_eV": 0.78}, "structures_r2SCAN": {"about": "The atoms are those nearest the guest, in Å from it, with z along the fault's normal.", "cell_ang": [[11.54, -6.663, 0.0], [0.0, 13.325, 0.0], [0.0, 0.0, 31.444]], "at_a_height_of_-1.18_ang": ["Te 0.000 0.000 0.000", "Si -0.002 -0.002 2.627", "Si -2.195 -1.267 -0.848", "Si 2.193 -1.280 -0.852", "Si -0.011 2.540 -0.852", "Si -0.005 -0.003 -3.879", "Si -0.007 2.258 -3.172", "Si 1.952 -1.136 -3.172", "Si -1.963 -1.134 -3.172", "Si 1.962 3.372 0.044", "Si 3.901 0.013 0.044", "Si -1.944 -3.396 0.045", "Si -3.913 0.014 0.046", "Si 1.936 -3.402 0.044", "Si -1.977 3.377 0.044", "Si 1.961 1.132 3.199", "Si -0.001 -2.268 3.198", "Si -1.964 1.132 3.198"], "at_the_reference": ["Te 0.000 0.000 0.000", "Si -0.006 -0.003 2.654", "Si 2.176 1.257 -0.880", "Si -2.176 1.260 -0.879", "Si 0.003 -2.515 -0.879", "Si 0.002 -2.236 -3.193", "Si -1.935 1.119 -3.193", "Si -1.967 -3.369 0.021", "Si -3.901 -0.019 0.020", "Si 1.940 1.120 -3.195", "Si 1.934 3.389 0.020", "Si 3.901 -0.019 0.020", "Si 1.961 -1.137 3.178", "Si -0.005 2.268 3.178", "Si -1.936 3.391 0.020", "Si 1.969 -3.372 0.020", "Si -1.971 -1.138 3.181"]}, "run_times": ["r²SCAN relaxation of the perfect crystal, in VASP (2 atoms): 40 s on 16 vCPUs (AMD EPYC).", "r²SCAN relaxation of a fault, with single points of it and of the perfect crystal, in VASP (20 atoms): 206 s on 32 vCPUs (AMD EPYC).", "a search of a guest's sites and forms on the learned potential PET-MAD (240 atoms): 123 s on 16 vCPUs (AMD EPYC).", "r²SCAN runs of the wide cell without a guest, in VASP, 2 runs (240 atoms): 887 to 2,368 s each on 32 vCPUs (AMD EPYC).", "r²SCAN relaxation and single point of a guest at one site, in VASP, 42 runs (240 atoms): 2,865 to 6,310 s each on 32 vCPUs (AMD EPYC, Intel Xeon).", "HSE06 single points on r²SCAN's structures, in VASP, 4 runs (240 atoms): 1,343 to 1,964 s each on 32 vCPUs (AMD EPYC, Intel Xeon).", "PBEsol search for the perfect crystal's volume, in VASP (2 atoms): 10 s on 16 vCPUs (Intel Xeon).", "PBEsol single points on r²SCAN's structures, in VASP, 4 runs (240 atoms): 983 to 1,761 s each on 32 vCPUs (AMD EPYC, Intel Xeon)."]}